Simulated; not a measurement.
{"material": "Pca2₁ ZrO₂(110) on Pnma Ca₂Si(011)", "family": "junctions of semiconductors and insulators", "design": {"substrate": "Ca2Si", "film": "ZrO2 Pca2_1", "fit": 1}, "method": "One abrupt interface between two stoichiometric slabs in vacuum, at 0 K, with the film strained to the substrate. Indices are on the axes of each space group's standard setting. Each crystal was relaxed beforehand in r²SCAN+rVV10 in VASP. The learned potential PET-MAD ranked its faces and endings, and with D3 chose the arrangement, and but for magnetic metals and some other magnets set the film's thinning and inner displacements and each slab's far face, which DFT holds as they are. r²SCAN+rVV10 in our DFT code (PAW, 480 eV, dipole correction) relaxed up to 6 Å on each side of the interface, and the same atoms of each slab alone, for up to three pairs of endings. The values are those of the pair with the highest work of separation less the cost of its two cuts, which is the potential's less what the bare slabs gain in DFT. Band edges are those of the unstrained bulk crystals in HSE06, plus any spin–orbit shift from r²SCAN in VASP, lined up by the atoms' potentials in each slab's middle, and followed to the interface along any field there.", "check_against_measurements": {"summary": "The valence offsets were compared with published measurements on 103 pairs, whatever face was measured, and the conduction offsets on 40, many of them derived from measured gaps. They were 0.91 and 0.93 eV off (root mean square). Half of the valence offsets were within 0.38 eV, but 19 missed by over 1 eV, and the worst by 3.9 eV. Sorted afterwards, those with a face that is said to be made neutral by a partly filled plane, or with a warning of a field, did no better than predicting no change, and those with a gap of over 6 eV were about 1.2 eV off. The work and the dipole are unchecked. About a fifth of the library was added after this comparison: most of its magnets, ordered alloys and semimetals, every crystal of over 24 atoms, and those with Pr, Nd or a noble gas.", "properties": {"valence offset": {"bar": "missed, with a mean error in a change of 0.92 eV, against a bar of 0.35 and 1.76 for predicting no change", "least_change_taken_as_resolved": "0.95 eV"}, "conduction offset": {"bar": "missed, with a mean error in a change of 0.70 eV, against a bar of 0.35 and 1.42 for predicting no change", "least_change_taken_as_resolved": "0.95 eV"}}}, "warnings": ["Nothing tests how far the two crystals would react in time, or whether this interface could be grown. Other faces, endings or oxygen contents can give very different values."], "caution": "Some of these results are doubtful; see the notes after them.", "substrate": {"formula": "Ca2Si", "space_group": "Pnma", "lattice_lengths_A": [7.59, 4.809, 8.998], "face": "(011)", "cells_in_the_ending": 1, "outer_planes_before_relaxing": "Ca₂, Ca₂Si₂ at 1.1 Å, Ca₂Si₂ at 2.5 Å", "on_the_relaxed_bare_face": "each element's outermost atom lies at a depth of 0.0 Å for Ca and 0.9 Å for Si", "hse06_gap_eV": 0.68, "r2scan_rvv10_gap_without_spin_orbit_coupling_eV": 0.5, "spin_orbit_coupling_included": false, "bare_ionisation_energy_eV": 2.51, "bare_electron_affinity_eV": 1.84}, "film": {"formula": "ZrO2", "space_group": "Pca2_1", "lattice_lengths_A": [5.272, 5.064, 5.085], "face": "(110)", "cells_in_the_ending": 1, "outer_planes_before_relaxing": "ZrO₃, Zr at 0.4 Å, O at 0.9 Å, O at 1.3 Å", "on_the_relaxed_bare_face": "each element's outermost atom lies at a depth of 0.0 Å for O and 0.5 Å for Zr", "note": "The lattice lengths are the unstrained crystal's, and the bare levels the strained film's.", "hse06_gap_eV": 5.5, "r2scan_rvv10_gap_without_spin_orbit_coupling_eV": 4.39, "spin_orbit_coupling_included": true, "bare_ionisation_energy_eV": 6.95, "bare_electron_affinity_eV": 1.45}, "fit": "2 cells of ZrO₂(110) on 1 of Ca₂Si(011), with [1-10] along [100], in 77.4 Å² and 192 atoms; the film is strained by +3.8% and +0.3% in the plane and −1.2% along its normal", "values": {"valence_offset_eV": -5.06, "conduction_offset_eV": -0.24, "work_of_separation_J_per_m2": 1.88, "shortest_distance_across_A": 2.15, "interface_dipole_eV": -0.62, "alignment": "staggered (type II), with the lower conduction edge in ZrO₂ and the higher valence edge in Ca₂Si"}, "standard_errors": {"valence_offset_eV": 0.2, "conduction_offset_eV": 0.2, "interface_dipole_eV": 0.2}, "definitions": {"valence_offset_eV": "The film's valence edge less the substrate's.", "conduction_offset_eV": "The film's conduction edge less the substrate's.", "work_of_separation_J_per_m2": "The energy to part the interface into two relaxed slabs, with the film still strained.", "shortest_distance_across_A": "The shortest distance between an atom of the substrate and one of the film.", "interface_dipole_eV": "How far joining raises the film's levels against the substrate's, from where a common vacuum level puts them.", "standard_errors": "Rough allowances for tied endings, a field in a slab, charge in r²SCAN's bands or a semimetal's gap on the k-mesh. They aren't statistical, and leave out the method's own error."}, "search": ["the learned potential PET-MAD, with D3's dispersion, relaxed 32 placings of 2 pairs of endings, and has a work of separation of 2.28 J/m² for this one", "Ca₂Si ends, before relaxing and in one cell of its face, in Ca₂, Ca₂Si₂ at 1.1 Å, Ca₂Si₂ at 2.5 Å", "ZrO₂ ends, before relaxing and in one cell of its face, in ZrO₃, Zr at 0.4 Å, O at 0.9 Å, O at 1.3 Å"], "other_endings": ["in the same DFT with ZrO₂ ending in O, Zr₂O at 0.6 Å, O₂ at 0.9 Å, ZrO₃ at 2.4 Å, which ranks 0.16 J/m² behind: valence offset −4.38 eV, conduction offset +0.45 eV, dipole +0.42 eV and work of separation 1.94 J/m², with a bare ionisation energy of 7.31 eV for ZrO₂ and O–Ca nearest across (its joined cell's furthest atom, of O, moved 1.85 Å; less sure, for a rearranged joined cell and the start of a reaction or of mixing)"], "bonding": "shortest distance across 2.15 Å (O–Ca, the film's atom first); contacts within 1.17 times their covalent radii and 0.7 Å of both atoms' shortest: O–Ca 14.2 per nm² at 2.15–2.81 Å, Zr–Si 2.6 per nm² at 2.62–2.63 Å", "structure": {"cell_A": [[7.59, 0.0, 0.0], [0.0, 10.203, 0.0], [0.0, 0.0, 56.0]], "symbols": "Ca Ca Ca Ca Si Si Si Si Ca Ca Ca Ca Ca Ca Ca Ca Si Si Si Si Ca Ca Ca Ca Ca Ca Ca Ca Si Si Si Si Ca Ca Ca Ca Ca Ca Ca Ca Si Si Si Si Ca Ca Ca Ca Ca Ca Ca Ca Si Si Si Si Ca Ca Ca Ca Ca Ca Ca Ca Si Si Si Si Ca Ca Ca Ca O O O Zr Zr O O Zr Zr O O O O O O Zr Zr O O Zr Zr O O O O O O Zr Zr O O Zr Zr O O O O O O Zr Zr O O Zr Zr O O O O O O Zr Zr O O Zr Zr O O O O O O Zr Zr O O Zr Zr O O O O O O Zr Zr O O Zr Zr O O O O O O Zr Zr O O Zr Zr O O O O O O Zr Zr O O Zr Zr O O O O O O Zr Zr O O Zr Zr O O O", "substrate_atoms": 72, "positions_from_the_learned_potential_A": [[3.22, 3.83, 6.7], [0.57, 8.94, 6.71], [5.1, 6.7, 7.4], [6.28, 1.59, 7.4], [1.71, 1.43, 7.65], [2.09, 6.53, 7.65], [5.49, 4.1, 8.78], [5.89, 9.21, 8.78], [2.96, 9.15, 8.82], [0.84, 4.05, 8.82], [3.78, 2.07, 10.04], [0.02, 7.17, 10.05], [3.61, 5.92, 10.52], [0.19, 0.82, 10.52], [4.97, 9.04, 11.65], [6.42, 3.94, 11.65], [1.87, 3.71, 11.77], [1.92, 8.81, 11.77], [5.72, 6.5, 13.01], [5.67, 1.4, 13.01], [2.62, 1.17, 13.13], [1.17, 6.27, 13.13], [3.94, 4.25, 14.21], [7.44, 9.35, 14.21], [3.65, 8.22, 14.82], [0.15, 3.12, 14.82], [4.97, 1.11, 15.89], [6.42, 6.21, 15.89], [1.87, 5.98, 16.01], [1.92, 0.88, 16.01], [5.72, 8.76, 17.25], [5.67, 3.66, 17.25], [2.62, 3.43, 17.37], [1.17, 8.53, 17.37], [3.94, 6.52, 18.45], [7.44, 1.42, 18.45], [3.65, 0.28, 19.06], [0.15, 5.39, 19.06], [4.97, 3.37, 20.13], [6.42, 8.47, 20.13], [1.87, 8.24, 20.26], [1.92, 3.14, 20.26], [5.72, 0.83, 21.49], [5.67, 5.93, 21.49], [2.62, 5.7, 21.62], [1.17, 0.6, 21.62], [3.94, 8.79, 22.69], [7.44, 3.69, 22.69], [3.65, 2.55, 23.3], [0.15, 7.65, 23.3], [4.97, 5.64, 24.37], [6.42, 0.54, 24.37], [1.87, 0.31, 24.5], [1.92, 5.41, 24.5], [5.72, 3.09, 25.73], [5.67, 8.2, 25.73], [2.64, 7.98, 25.81], [1.17, 2.87, 25.82], [3.81, 0.85, 27.11], [7.59, 5.97, 27.04], [3.42, 4.92, 27.84], [0.35, 10.01, 27.79], [5.01, 7.99, 28.5], [6.37, 2.92, 28.49], [1.75, 2.63, 28.61], [2.06, 7.75, 28.6], [5.58, 5.22, 30.19], [5.76, 0.1, 30.18], [3.71, 7.4, 31.31], [0.2, 2.14, 31.2], [3.77, 2.35, 31.08], [0.11, 7.34, 30.98], [2.29, 1.14, 49.29], [6.89, 9.13, 49.3], [2.15, 8.67, 49.02], [3.89, 2.3, 48.83], [0.42, 2.46, 48.82], [5.87, 1.53, 48.75], [4.36, 9.23, 47.99], [2.24, 10.03, 47.53], [6.22, 10.0, 47.57], [0.51, 1.07, 47.26], [3.52, 1.53, 47.08], [0.39, 8.72, 47.08], [5.94, 1.09, 45.76], [2.86, 9.24, 45.72], [5.76, 8.72, 45.54], [0.09, 2.31, 45.42], [4.06, 2.4, 45.29], [1.95, 1.6, 44.87], [0.41, 9.27, 44.37], [5.93, 10.02, 43.9], [2.25, 9.99, 43.79], [4.2, 1.07, 43.69], [7.1, 1.6, 43.54], [4.01, 8.73, 43.51], [1.99, 1.09, 42.13], [6.5, 9.25, 42.1], [1.8, 8.73, 41.95], [3.75, 2.34, 41.85], [0.07, 2.37, 41.74], [5.59, 1.61, 41.27], [4.05, 9.27, 40.76], [1.99, 10.02, 40.29], [5.89, 9.99, 40.18], [0.26, 1.07, 40.08], [3.15, 1.6, 39.93], [0.06, 8.73, 39.9], [5.64, 1.09, 38.52], [2.55, 9.25, 38.49], [5.44, 8.73, 38.34], [7.39, 2.34, 38.24], [3.71, 2.37, 38.13], [1.65, 1.61, 37.66], [0.08, 9.15, 36.97], [5.62, 9.99, 36.7], [2.0, 10.05, 36.63], [3.97, 1.14, 36.46], [6.83, 1.45, 36.26], [3.75, 8.84, 36.36], [1.93, 1.15, 34.81], [5.82, 8.89, 34.81], [1.66, 8.76, 34.94], [3.55, 2.55, 34.66], [7.5, 2.56, 34.7], [4.64, 1.36, 33.5], [3.52, 8.98, 33.07], [1.65, 10.08, 33.17], [5.7, 10.0, 32.83], [7.33, 1.05, 33.36], [2.07, 1.18, 31.85], [0.07, 8.77, 32.81], [2.29, 6.24, 49.29], [6.89, 4.02, 49.3], [2.15, 3.56, 49.02], [3.89, 7.41, 48.83], [0.42, 7.57, 48.82], [5.87, 6.63, 48.75], [4.36, 4.13, 47.99], [2.24, 4.93, 47.53], [6.22, 4.89, 47.57], [0.51, 6.17, 47.26], [3.52, 6.63, 47.08], [0.39, 3.61, 47.08], [5.94, 6.19, 45.76], [2.86, 4.14, 45.72], [5.76, 3.62, 45.54], [0.09, 7.41, 45.42], [4.06, 7.5, 45.29], [1.95, 6.7, 44.87], [0.41, 4.16, 44.37], [5.93, 4.92, 43.9], [2.25, 4.89, 43.79], [4.2, 6.17, 43.69], [7.1, 6.7, 43.54], [4.01, 3.63, 43.51], [1.99, 6.19, 42.13], [6.5, 4.15, 42.1], [1.8, 3.63, 41.95], [3.75, 7.44, 41.85], [0.07, 7.47, 41.74], [5.59, 6.71, 41.27], [4.05, 4.16, 40.76], [1.99, 4.92, 40.29], [5.89, 4.89, 40.18], [0.26, 6.17, 40.08], [3.15, 6.7, 39.93], [0.06, 3.63, 39.9], [5.64, 6.19, 38.52], [2.55, 4.15, 38.49], [5.44, 3.63, 38.34], [7.39, 7.44, 38.24], [3.71, 7.47, 38.13], [1.65, 6.71, 37.66], [0.07, 4.04, 36.96], [5.61, 4.89, 36.7], [1.99, 4.94, 36.62], [3.96, 6.25, 36.45], [6.82, 6.56, 36.26], [3.74, 3.74, 36.35], [1.9, 6.25, 34.81], [5.8, 3.79, 34.81], [1.64, 3.66, 34.93], [3.53, 7.64, 34.7], [7.5, 7.65, 34.69], [4.54, 6.44, 33.47], [3.48, 3.87, 33.03], [1.61, 5.0, 33.15], [5.67, 4.9, 32.82], [7.25, 6.14, 33.39], [1.92, 6.31, 31.82], [0.03, 3.69, 32.83]], "relaxed_positions_A": [[3.22, 3.83, 6.7], [0.57, 8.94, 6.71], [5.1, 6.7, 7.4], [6.28, 1.59, 7.4], [1.71, 1.43, 7.65], [2.09, 6.53, 7.65], [5.49, 4.1, 8.78], [5.89, 9.21, 8.78], [2.96, 9.15, 8.82], [0.84, 4.05, 8.82], [3.78, 2.07, 10.04], [0.02, 7.17, 10.05], [3.61, 5.92, 10.52], [0.19, 0.82, 10.52], [4.97, 9.04, 11.65], [6.42, 3.94, 11.65], [1.87, 3.71, 11.77], [1.92, 8.81, 11.77], [5.72, 6.5, 13.01], [5.67, 1.4, 13.01], [2.62, 1.17, 13.13], [1.17, 6.27, 13.13], [3.94, 4.25, 14.21], [7.44, 9.35, 14.21], [3.65, 8.22, 14.82], [0.15, 3.12, 14.82], [4.97, 1.11, 15.89], [6.42, 6.21, 15.89], [1.87, 5.98, 16.01], [1.92, 0.88, 16.01], [5.72, 8.76, 17.25], [5.67, 3.66, 17.25], [2.62, 3.43, 17.37], [1.17, 8.53, 17.37], [3.94, 6.52, 18.45], [7.44, 1.42, 18.45], [3.65, 0.28, 19.06], [0.15, 5.39, 19.06], [4.97, 3.37, 20.13], [6.42, 8.47, 20.13], [1.87, 8.24, 20.26], [1.92, 3.14, 20.26], [5.72, 0.83, 21.49], [5.67, 5.93, 21.49], [2.62, 5.7, 21.62], [1.17, 0.6, 21.62], [3.94, 8.79, 22.69], [7.44, 3.69, 22.69], [3.65, 2.55, 23.3], [0.15, 7.65, 23.3], [4.97, 5.64, 24.37], [6.42, 0.54, 24.37], [1.87, 0.31, 24.5], [1.92, 5.41, 24.5], [5.72, 3.09, 25.73], [5.67, 8.2, 25.73], [2.63, 7.99, 25.79], [1.17, 2.87, 25.79], [3.82, 0.83, 27.05], [7.57, 5.96, 26.98], [3.4, 4.92, 27.76], [0.34, 9.99, 27.75], [5.02, 7.96, 28.47], [6.38, 2.93, 28.48], [1.74, 2.64, 28.63], [2.07, 7.77, 28.63], [5.52, 5.22, 30.18], [5.72, 0.1, 30.21], [3.69, 7.41, 31.26], [0.27, 2.03, 31.15], [3.72, 2.4, 30.91], [0.15, 7.28, 30.91], [2.28, 1.1, 49.28], [6.88, 9.09, 49.29], [2.14, 8.63, 49.01], [3.89, 2.27, 48.82], [0.41, 2.43, 48.81], [5.86, 1.49, 48.74], [4.35, 9.2, 47.98], [2.24, 9.99, 47.52], [6.21, 9.96, 47.55], [0.51, 1.03, 47.25], [3.52, 1.49, 47.07], [0.38, 8.68, 47.07], [5.93, 1.05, 45.75], [2.85, 9.2, 45.71], [5.75, 8.68, 45.53], [0.09, 2.28, 45.41], [4.06, 2.36, 45.28], [1.95, 1.57, 44.86], [0.4, 9.23, 44.36], [5.93, 9.98, 43.89], [2.24, 9.95, 43.78], [4.2, 1.03, 43.68], [7.09, 1.56, 43.52], [4.0, 8.69, 43.5], [1.99, 1.05, 42.12], [6.49, 9.21, 42.09], [1.79, 8.69, 41.94], [3.75, 2.3, 41.84], [0.07, 2.33, 41.73], [5.59, 1.58, 41.26], [4.05, 9.23, 40.75], [1.98, 9.98, 40.28], [5.89, 9.95, 40.17], [0.25, 1.03, 40.07], [3.14, 1.56, 39.92], [0.05, 8.69, 39.89], [5.63, 1.05, 38.51], [2.55, 9.21, 38.48], [5.44, 8.69, 38.33], [7.39, 2.3, 38.23], [3.71, 2.33, 38.12], [1.64, 1.58, 37.65], [0.08, 9.15, 37.04], [5.62, 9.95, 36.65], [1.98, 10.0, 36.58], [3.95, 1.08, 36.5], [6.82, 1.44, 36.27], [3.72, 8.78, 36.34], [1.95, 1.04, 34.82], [5.85, 8.85, 34.85], [1.61, 8.69, 34.9], [3.5, 2.46, 34.61], [7.4, 2.47, 34.59], [4.88, 1.38, 33.72], [3.56, 8.98, 33.11], [1.65, 10.0, 33.13], [5.71, 9.95, 32.81], [7.39, 0.94, 33.3], [2.2, 1.3, 32.07], [0.0, 8.68, 32.78], [2.28, 6.2, 49.28], [6.88, 3.99, 49.29], [2.14, 3.53, 49.01], [3.89, 7.37, 48.82], [0.41, 7.53, 48.81], [5.86, 6.6, 48.74], [4.35, 4.1, 47.98], [2.24, 4.89, 47.52], [6.21, 4.86, 47.55], [0.51, 6.13, 47.25], [3.52, 6.6, 47.07], [0.38, 3.58, 47.07], [5.93, 6.15, 45.75], [2.85, 4.1, 45.71], [5.75, 3.58, 45.53], [0.09, 7.38, 45.41], [4.06, 7.46, 45.28], [1.95, 6.67, 44.86], [0.4, 4.13, 44.36], [5.93, 4.88, 43.89], [2.24, 4.85, 43.78], [4.2, 6.13, 43.68], [7.09, 6.66, 43.52], [4.0, 3.59, 43.5], [1.99, 6.15, 42.12], [6.49, 4.11, 42.09], [1.79, 3.59, 41.94], [3.75, 7.4, 41.84], [0.07, 7.43, 41.73], [5.59, 6.68, 41.26], [4.05, 4.13, 40.75], [1.98, 4.88, 40.28], [5.89, 4.85, 40.17], [0.25, 6.13, 40.07], [3.14, 6.66, 39.92], [0.05, 3.59, 39.89], [5.63, 6.15, 38.51], [2.55, 4.11, 38.48], [5.44, 3.59, 38.33], [7.39, 7.4, 38.23], [3.71, 7.43, 38.12], [1.64, 6.68, 37.65], [0.07, 4.06, 37.07], [5.62, 4.85, 36.66], [1.95, 4.88, 36.57], [3.96, 6.19, 36.46], [6.82, 6.54, 36.27], [3.69, 3.66, 36.31], [1.92, 6.15, 34.8], [5.84, 3.84, 34.85], [1.52, 3.58, 34.9], [3.52, 7.57, 34.67], [7.48, 7.56, 34.61], [4.63, 6.48, 33.46], [3.52, 3.85, 33.06], [1.56, 4.91, 33.1], [5.62, 4.85, 32.77], [7.27, 6.02, 33.38], [1.93, 6.37, 31.95], [-0.05, 3.59, 32.77]], "largest_force_eV_per_A": 0.049}, "notes_on_the_results": {"warnings": ["In r²SCAN's narrower gaps the two crystals' bands overlap, so charge that passes between them may make the offsets too small.", "The joined cell has rearranged, moving an atom of Ca in Ca₂Si by 3.4 Å and an atom of O in ZrO₂ by 1.2 Å, and another search could end elsewhere.", "The crystals have begun to react or mix, and the values include that. These atoms have lost at least half of their shortest bonds to their own crystal, and are bonded to the other: 2 O of ZrO₂ (from Zr to Ca)."]}, "run_times": ["structure search with the learned potential PET-MAD and D3 (192 atoms): 792 s on 16 vCPUs (AMD EPYC).", "r²SCAN+rVV10 potentials and edges of a bulk crystal in our DFT code, 2 runs (12 atoms): 7 to 8 s each on 16 vCPUs (AMD EPYC, Intel Xeon).", "HSE06 band edges of a bulk crystal in our DFT code, 2 runs (12 atoms): 8 to 19 s each on 16 vCPUs (AMD EPYC, Intel Xeon).", "r²SCAN+rVV10 relaxation of a slab in our DFT code, 5 runs (72 to 192 atoms): 53 to 1,112 s each on 16 vCPUs (AMD EPYC).", "r²SCAN+rVV10 single point of a slab in our DFT code, 5 runs (72 to 192 atoms): 53 to 248 s each on 16 vCPUs (AMD EPYC, Intel Xeon)."]}